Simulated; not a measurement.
{"property": "nucleation of a metal on a surface: a small cluster, flat against heaped", "metal": "Ni", "atoms": 6, "substrate": "bare GaN(10-10)", "series": ["Ni clusters on bare GaN(10-10), by the number of atoms", "Clusters of 6 atoms on bare GaN(10-10), by the metal", "Clusters of 6 Ni atoms, by the substrate"], "slab": "The slab was cut from the bulk crystal, with 4 bilayers and a bare, relaxed back. The lowest 2 are held. Its cell has 96 atoms.", "method": "Plane-wave PAW DFT, with a dipole correction, a 2×2 k-mesh and 0.03 eV of Gaussian smearing, from which the energies are extrapolated to none. r²SCAN+rVV10 (cutoff 510 eV) chose the structures. PBEsol (510 eV) and rev-vdW-DF2 (510 eV) relaxed those again wherever they give a value, with no wider search. All are on r²SCAN+rVV10's lattice. HSE06+D3(BJ) (510 eV) gives single points on r²SCAN+rVV10's structures. In the DFT code each final energy had a search for lower electronic states with collinear spins, which doesn't try every magnetic order. There is no spin–orbit, zero-point or thermal term, and no vibrations were calculated. The free atom is in each method's lowest state, which needn't be the real atom's.", "search": "The learned potentials PET-MAD-S v1.6.0 and PET-OMat-S v1.0.0 (with D3) and a third one relaxed 510 random, grown and altered starts, and any that split or came within 4.3 Å of its periodic image was dropped. r²SCAN+rVV10 at 450 eV on a 1×1 k-mesh shifted off Γ began to relax 23 of their low structures, and went on with 5, of which 3 had the full settings. A potential also chose some of the relaxations' steps, but every structure here ends on DFT's own forces (at most 0.06 eV/Å, or 0.08 in the other relaxed methods). The flat cluster was relaxed from a structure that another search had found.", "definitions": "A cluster is heaped if an atom sits on top of others, or stands over 1.2 Å above one and clearly further from the slab, so an upright one counts. Any other is called flat, and can be tilted, puckered or even three-dimensional. Either may be a saddle. One under which a bond of the slab has parted counts apart, as reacted. Reactions, alloying and defects weren't searched for. But for their difference, the energies are of the lower of flat and heaped, and a positive binding is a gain.", "known_errors": "This method missed our own marks against measurements. In r²SCAN+rVV10, dimers' binding on metals had a median error of 47% (0.09 eV; always guessing the measured median gives 34%), too strong in 6 of 14, with the right sign in 10 of 11 changes over 0.1 eV. Lone atoms' binding, nearly all on metals, had a median error of 26% (0.53 eV; always guessing the measured median gives 15%), too strong in 21 of 26, with the right sign in 48 of 62 changes over 0.1 eV. Whether the flat cluster of six is the lower gave the observed wetting in 50 of 59 pairs, and wrongly said 'wets' in 9 and 'does not wet' in 0, while guessing that metals alone are wetted gets 50. No nitride, silica or passivated face was among these. A search of twice the effort from another seed, on 25 random pairs of this sort, ended over 0.1 eV lower for 8 of 129 structures and as much higher for 1 (by at most 1.2 eV, or 11% of that one's binding against free atoms). It found 6 forms that the first hadn't, and missed 3. With a denser mesh (and a metal one layer thicker) or a wider sheet, the binding per atom of 12 clusters of four against free atoms moved by at most 0.09 eV (2%). Heaped less flat moved by at most 0.11 eV (10% of its mean size), but for one case whose new search missed the lowest heap, by 2.0 eV.", "doubts": ["Some of these results are doubtful; see the notes after them."], "note": "Its flat form's atoms differ in height by 0.9 Å, so that form isn't a level layer.", "energies_eV": {"heaped less flat, for the whole cluster (positive if flat is lower)": {"r²SCAN+rVV10": 0.42, "PBEsol": 0.24, "rev-vdW-DF2": 0.17, "HSE06+D3(BJ)": 0.26}, "binding per atom, against lone adatoms": {"r²SCAN+rVV10": 0.99, "PBEsol": 0.99, "rev-vdW-DF2": 0.79, "HSE06+D3(BJ)": 0.61}, "binding of the last atom, against a lone adatom": {"r²SCAN+rVV10": 1.3, "PBEsol": 1.45, "rev-vdW-DF2": 0.99}, "energy per atom over the bulk metal": {"r²SCAN+rVV10": 1.08, "PBEsol": 1.2, "rev-vdW-DF2": 1.06}, "binding per atom, against free atoms": {"r²SCAN+rVV10": 3.77, "PBEsol": 4.26, "rev-vdW-DF2": 3.82, "HSE06+D3(BJ)": 3.09}, "binding against two clusters, of 4 and 2 atoms": {"r²SCAN+rVV10": 1.24, "PBEsol": 1.54, "rev-vdW-DF2": 1.19, "HSE06+D3(BJ)": 0.6}, "binding against two clusters, of 3 and 3 atoms": {"r²SCAN+rVV10": 1.47, "PBEsol": 1.47, "rev-vdW-DF2": 1.16}}, "agreement_on_the_sign": {"heaped less flat, for the whole cluster (positive if flat is lower)": "all 4 methods agree", "binding per atom, against lone adatoms": "all 4 methods agree"}, "structures_in_r²SCAN+rVV10": {"surface_cell_ang": [[10.85, 0.0], [-4.94, 9.09]], "flat": {"shape": "three-dimensional", "raised_atoms": 0, "distances_between_neighbours_ang": [2.29, 2.32, 2.34, 2.34, 2.39, 2.39, 2.4, 2.4], "each_atom's_nearest_in_the_slab_ang": ["Ga 2.44, Ga 2.44", "N 1.91", "N 1.91", "N 1.85", "N 1.86", "N 2.02, Ga 2.32, Ga 2.32"], "heights_over_the_clean_slab's_highest_atom_but_H_ang": [2.01, 1.52, 1.52, 1.73, 1.73, 1.06], "largest_move_of_a_slab_atom_but_H_ang": 0.42, "bader_charge_e": 0.77, "atoms'_Hirshfeld_moments_muB": [-0.5, 1.1, 1.1, -1.0, -1.0, 0.5], "moment_of_the_cell_muB": 0.0, "highest_filled_and_lowest_empty_level_on_the_mesh_from_the_vacuum_eV": [-4.67, -4.08], "binding_within_the_cluster_lifted_off_and_frozen_eV": 11.47, "binding_of_that_frozen_cluster_to_the_slab_eV": 11.13, "distance_to_its_periodic_image_ang": 4.5, "atoms_from_its_middle_ang": ["Ni 0.33 -0.60 0.41", "Ni 0.28 -2.95 -0.07", "Ni 2.32 -1.84 -0.07", "Ni 0.34 1.77 0.13", "Ni -1.67 0.68 0.13", "Ni -1.59 2.92 -0.53"], "nearest_slab_atoms_ang": ["N 0.80 1.86 -1.66", "N -2.00 0.34 -1.66", "N 0.42 -4.11 -1.58", "N 3.21 -2.59 -1.58", "N -1.85 3.41 -2.48", "Ga -3.63 3.31 -1.56", "Ga -0.80 4.85 -1.56", "Ga 1.66 0.10 -1.51", "Ga -0.99 -1.34 -1.51", "Ga -0.89 1.64 -2.56", "Ga 1.53 -2.82 -2.54", "N 0.61 -1.13 -2.63", "Ga 4.35 -1.28 -2.42", "Ga -1.30 -4.35 -2.42", "Ga 1.87 3.25 -2.41", "Ga -3.74 0.20 -2.41"]}, "heaped": {"shape": "three-dimensional", "raised_atoms": 1, "distances_between_neighbours_ang": [2.25, 2.25, 2.31, 2.31, 2.33, 2.34, 2.35, 2.37, 2.38], "each_atom's_nearest_in_the_slab_ang": ["N 1.86", "N 1.87", "N 1.92", "Ga 2.45, Ga 2.45", "N 1.93", "N 4.06"], "heights_over_the_clean_slab's_highest_atom_but_H_ang": [1.76, 1.77, 1.52, 2.08, 1.53, 3.7], "largest_move_of_a_slab_atom_but_H_ang": 0.47, "bader_charge_e": 0.6, "atoms'_Hirshfeld_moments_muB": [0.8, 0.7, -1.1, 0.1, -1.2, 0.8], "moment_of_the_cell_muB": 0.0, "highest_filled_and_lowest_empty_level_on_the_mesh_from_the_vacuum_eV": [-4.17, -3.73], "binding_within_the_cluster_lifted_off_and_frozen_eV": 12.15, "binding_of_that_frozen_cluster_to_the_slab_eV": 10.03, "distance_to_its_periodic_image_ang": 6.4, "atoms_from_its_middle_ang": ["Ni -1.82 1.00 -0.30", "Ni 0.17 2.07 -0.29", "Ni 2.13 -1.41 -0.54", "Ni 0.17 -0.27 0.02", "Ni 0.04 -2.54 -0.53", "Ni -0.69 1.14 1.64"], "nearest_slab_atoms_ang": ["N -2.23 0.80 -2.10", "N 0.58 2.32 -2.10", "N 3.03 -2.22 -2.04", "N 0.24 -3.72 -2.03", "Ga 1.44 0.54 -1.92", "Ga -1.20 -0.90 -1.92", "Ga 1.31 -2.37 -2.98", "Ga -1.11 2.09 -2.94", "Ga 4.14 -0.86 -2.88", "N 0.40 -0.69 -3.08", "Ga -1.50 -3.92 -2.88", "Ga -3.93 0.59 -2.88", "Ga 1.68 3.64 -2.87"]}}, "states_in_HSE06+D3(BJ)": {"flat": {"moment_of_the_cell_muB": 0.0, "highest_filled_and_lowest_empty_level_on_the_mesh_from_the_vacuum_eV": [-4.8, -3.56]}, "heaped": {"moment_of_the_cell_muB": 0.0, "highest_filled_and_lowest_empty_level_on_the_mesh_from_the_vacuum_eV": [-4.39, -3.28]}, "clean slab": {"band_edges_from_the_vacuum_on_a_2x2_mesh_through_Gamma_eV": [-6.27, -3.46]}, "D3's_part_of_heaped_less_flat_which_can_jump_with_coordination_eV": 0.24}, "lone_adatom": {"binding_against_the_free_atom_eV": {"r²SCAN+rVV10": 2.78, "PBEsol": 3.27, "rev-vdW-DF2": 3.03, "HSE06+D3(BJ)": 2.47}, "in_r²SCAN+rVV10": {"each_atom's_nearest_in_the_slab_ang": ["N 1.84"], "heights_over_the_clean_slab's_highest_atom_but_H_ang": [1.44], "largest_move_of_a_slab_atom_but_H_ang": 0.36, "bader_charge_e": 0.22, "atoms'_Hirshfeld_moments_muB": [0.3], "moment_of_the_cell_muB": 0.0, "highest_filled_and_lowest_empty_level_on_the_mesh_from_the_vacuum_eV": [-4.66, -3.92]}}, "free_atom's_unpaired_electrons": {"r²SCAN+rVV10": 2.0, "PBEsol": 2.0, "rev-vdW-DF2": 2.0, "HSE06+D3(BJ)": 2.0}, "bulk_metal_cohesive_energy_eV": {"r²SCAN+rVV10": 4.85, "PBEsol": 5.46, "rev-vdW-DF2": 4.88}, "clean_slab_in_r²SCAN+rVV10": {"band_edges_from_the_vacuum_on_a_2x2_mesh_through_Gamma_eV": [-5.87, -3.91]}, "other_runs": "Those of the lone adatom, the clean slab and the other references are in this pair's record of two atoms, and each smaller cluster's in its own.", "notes_on_the_results": {"doubts": ["The program questioned the state or energy of the heaped cluster of 5 in r²SCAN+rVV10 (unconfirmed_state), the flat cluster in HSE06+D3(BJ) (lost_charge_order, unconfirmed_state) and the free atom in rev-vdW-DF2 (unconfirmed_state)."]}, "run_times": ["relaxations with a learned potential, and not DFT, 5 runs (102 atoms): 1 to 19 s each on one shared H100.", "search for a cluster's structures on the learned potential PET-MAD-S v1.6.0 (102 atoms): 801 s on 8 vCPUs (AMD EPYC).", "search for a cluster's structures on the learned potential PET-OMat-S v1.0.0 (102 atoms): 444 s on 8 vCPUs (AMD EPYC).", "r²SCAN+rVV10 points of a first look at a cluster, in the DFT code, 8 runs (102 atoms): 92 to 200 s each on 8 vCPUs (AMD EPYC).", "r²SCAN+rVV10 points of a first look at a cluster (first steps chosen on PET-MAD-S v1.6.0, corrected to them), in the DFT code, 9 runs (102 atoms): 116 to 332 s each on 8 vCPUs (AMD EPYC).", "r²SCAN+rVV10 points of a first look at a cluster (first steps chosen on PET-OMat-S v1.0.0, corrected to them), in the DFT code, 6 runs (102 atoms): 109 to 206 s each on 8 vCPUs (AMD EPYC).", "r²SCAN+rVV10 points that relax a cluster (first steps chosen on PET-OMat-S v1.0.0, corrected to them), in the DFT code, 2 runs (102 atoms): 133 to 334 s each on 8 vCPUs (AMD EPYC).", "r²SCAN+rVV10 points that relax a cluster (first steps chosen on PET-MAD-S v1.6.0, corrected to them), in the DFT code, 2 runs (102 atoms): 100 to 254 s each on 8 vCPUs (AMD EPYC).", "r²SCAN+rVV10 points that relax a cluster, in the DFT code (102 atoms): 135 s on 8 vCPUs (AMD EPYC).", "r²SCAN+rVV10 points that relax a cluster, with the search for lower states (first steps chosen on PET-OMat-S v1.0.0, corrected to them), in the DFT code (102 atoms): 541 s on 16 vCPUs (AMD EPYC).", "r²SCAN+rVV10 points that relax a cluster, with the search for lower states, in the DFT code (102 atoms): 2,419 s on 16 vCPUs (AMD EPYC).", "r²SCAN+rVV10 points that relax a cluster, with the search for lower states (first steps chosen on PET-MAD-S v1.6.0, corrected to them), in the DFT code (102 atoms): 3,274 s on 16 vCPUs (AMD EPYC).", "PBEsol points that relax a cluster, with the search for lower states (first steps chosen on PET-OMat-S v1.0.0, corrected to them), in the DFT code (102 atoms): 1,969 s on 16 vCPUs (AMD EPYC 9755).", "rev-vdW-DF2 points that relax a cluster, with the search for lower states (first steps chosen on PET-OMat-S v1.0.0, corrected to them), in the DFT code (102 atoms): 1,245 s on 16 vCPUs (AMD EPYC).", "HSE06+D3(BJ) single point of a cluster on its slab, with the search for lower states, in the DFT code, 2 runs (102 atoms): 8,134 to 11,031 s each on 32 vCPUs (AMD EPYC 9755, Intel Xeon).", "r²SCAN+rVV10 single points of a cluster lifted off its slab, with the search for lower states, in the DFT code, 2 runs (6 atoms): 419 to 525 s each on 8 vCPUs (AMD EPYC).", "PBEsol points that relax a cluster, with the search for lower states (first steps chosen on PET-MAD-S v1.6.0, corrected to them), in the DFT code (102 atoms): 1,040 s on 16 vCPUs (AMD EPYC).", "rev-vdW-DF2 points that relax a cluster, with the search for lower states (first steps chosen on PET-MAD-S v1.6.0, corrected to them), in the DFT code (102 atoms): 2,247 s on 16 vCPUs (Intel Xeon 6975P-C).", "r²SCAN+rVV10 points that relax a cluster, with the search for lower states, in the DFT code (102 atoms): 51 s on one H100.", "PBEsol points that relax a cluster, with the search for lower states, in the DFT code (102 atoms): 31 s on one H100.", "rev-vdW-DF2 points that relax a cluster, with the search for lower states, in the DFT code (102 atoms): 49 s on one H100.", "HSE06+D3(BJ) single point of a cluster on its slab, with the search for lower states, in the DFT code (102 atoms): 215 s on one H100.", "r²SCAN+rVV10 single points of a cluster lifted off its slab, with the search for lower states, in the DFT code (6 atoms): 28 s on one H100."]}